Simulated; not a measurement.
{"material": "Cmc2₁ Bi₂GeO₅(110) on Pnma CaZrO₃(100)", "family": "junctions of semiconductors and insulators", "design": {"substrate": "CaZrO3", "film": "Bi2GeO5", "fit": 1}, "method": "One abrupt interface between two stoichiometric slabs in vacuum, at 0 K, with the film strained to the substrate. Indices are on the axes of each space group's standard setting. Each crystal was relaxed beforehand in r²SCAN+rVV10 in VASP. The learned potential PET-MAD ranked its faces and endings, and with D3 chose the arrangement, and but for magnetic metals and some other magnets set the film's thinning and inner displacements and each slab's far face, which DFT holds as they are. r²SCAN+rVV10 in our DFT code (PAW, 480 eV, dipole correction) relaxed up to 6 Å on each side of the interface, and the same atoms of each slab alone, for up to three pairs of endings. The values are those of the pair with the highest work of separation less the cost of its two cuts, which is the potential's less what the bare slabs gain in DFT. Band edges are those of the unstrained bulk crystals in HSE06, plus any spin–orbit shift, lined up by the atoms' potentials in each slab's middle, and followed to the interface along any field there. The spin–orbit shifts of Bi₂GeO₅ are HSE06's own, on that build. They're how far the whole zone's edges move, against the mean potential, when the coupling is turned on. The spin–orbit shifts of CaZrO₃ are from r²SCAN in VASP.", "check_against_measurements": {"summary": "The valence offsets were compared with published measurements on 103 pairs, whatever face was measured, and the conduction offsets on 40, many of them derived from measured gaps. They were 0.91 and 0.93 eV off (root mean square). Half of the valence offsets were within 0.38 eV, but 19 missed by over 1 eV, and the worst by 3.9 eV. Sorted afterwards, those with a face that is said to be made neutral by a partly filled plane, or with a warning of a field, did no better than predicting no change, and those with a gap of over 6 eV were about 1.2 eV off. The work and the dipole are unchecked. About a fifth of the library was added after this comparison: most of its magnets, ordered alloys and semimetals, every crystal of over 24 atoms, and those with Pr, Nd or a noble gas.", "properties": {"valence offset": {"bar": "missed, with a mean error in a change of 0.92 eV, against a bar of 0.35 and 1.76 for predicting no change", "least_change_taken_as_resolved": "0.95 eV"}, "conduction offset": {"bar": "missed, with a mean error in a change of 0.70 eV, against a bar of 0.35 and 1.42 for predicting no change", "least_change_taken_as_resolved": "0.95 eV"}}}, "known_limit": "Our DFT code often warns that a k-mesh, which is shifted off Γ, lacks the crystal's symmetry. For 107 bulk crystals with that warning, the HSE06 gaps were within 0.1 eV of VASP's. Its effect on the slabs is untested.", "warnings": ["Nothing tests how far the two crystals would react in time, or whether this interface could be grown. Other faces, endings or oxygen contents can give very different values."], "caution": "Some of these results are doubtful; see the notes after them.", "substrate": {"formula": "CaZrO3", "space_group": "Pnma", "lattice_lengths_A": [5.766, 7.999, 5.572], "face": "(100)", "cells_in_the_ending": 1, "outer_planes_before_relaxing": "O₂, CaO at 0.9 Å, Zr₂O at 1.2 Å, Ca at 1.5 Å", "on_the_relaxed_bare_face": "each element's outermost atom lies at a depth of 0.0 Å for O, 0.7 Å for Ca and 0.9 Å for Zr", "hse06_gap_eV": 5.63, "r2scan_rvv10_gap_without_spin_orbit_coupling_eV": 4.57, "spin_orbit_coupling_included": true, "bare_ionisation_energy_eV": 7.5, "bare_electron_affinity_eV": 1.87}, "film": {"formula": "Bi2GeO5", "space_group": "Cmc2_1", "lattice_lengths_A": [15.671, 5.484, 5.356], "face": "(110)", "cells_in_the_ending": 1, "outer_planes_before_relaxing": "BiO, O₃ at 1.0 Å, Ge at 1.3 Å, BiO at 1.8 Å", "on_the_relaxed_bare_face": "each element's outermost atom lies at a depth of 0.0 Å for Bi, 0.3 Å for O and 1.7 Å for Ge", "note": "The lattice lengths are the unstrained crystal's, and the bare levels the strained film's.", "hse06_gap_eV": 3.43, "r2scan_rvv10_gap_without_spin_orbit_coupling_eV": 2.92, "spin_orbit_coupling_included": true, "bare_ionisation_energy_eV": 6.13, "bare_electron_affinity_eV": 2.7}, "fit": "1 cell of Bi₂GeO₅(110) on 1 of CaZrO₃(100), with [001] along [001], in 44.6 Å² and 134 atoms; the film is strained by +4.0% and −3.6% in the plane and +0.6% along its normal", "values": {"valence_offset_eV": 0.72, "conduction_offset_eV": -1.48, "work_of_separation_J_per_m2": 1.61, "shortest_distance_across_A": 2.07, "interface_dipole_eV": -0.65, "alignment": "straddling (type I), with the lower conduction edge in Bi₂GeO₅ and the higher valence edge in Bi₂GeO₅"}, "standard_errors": {}, "definitions": {"valence_offset_eV": "The film's valence edge less the substrate's.", "conduction_offset_eV": "The film's conduction edge less the substrate's.", "work_of_separation_J_per_m2": "The energy to part the interface into two relaxed slabs, with the film still strained.", "shortest_distance_across_A": "The shortest distance between an atom of the substrate and one of the film.", "interface_dipole_eV": "How far joining raises the film's levels against the substrate's, from where a common vacuum level puts them."}, "search": ["the learned potential PET-MAD, with D3's dispersion, relaxed 32 placings, and has a work of separation of 1.64 J/m² for this one", "CaZrO₃ ends, before relaxing and in one cell of its face, in O₂, CaO at 0.9 Å, Zr₂O at 1.2 Å, Ca at 1.5 Å", "Bi₂GeO₅ ends, before relaxing and in one cell of its face, in BiO, O₃ at 1.0 Å, Ge at 1.3 Å, BiO at 1.8 Å"], "other_endings": [], "bonding": "shortest distance across 2.07 Å (Bi–O, the film's atom first); contacts within 1.17 times their covalent radii and 0.7 Å of both atoms' shortest: Bi–O 4.5 per nm² at 2.07–2.21 Å, O–Zr 4.5 per nm² at 2.24–2.25 Å, O–Ca 2.2 per nm² at 2.82 Å", "structure": {"cell_A": [[5.572, 0.0, 0.0], [0.0, 7.999, 0.0], [0.0, 0.0, 53.76]], "symbols": "O O Ca O Zr Zr O Ca O O O O Ca O Zr Zr O Ca O O O O Ca O Zr Zr O Ca O O O O Ca O Zr Zr O Ca O O O O Ca O Zr Zr O Ca O O O O Ca O Zr Zr O Ca O O O O Ca O Zr Zr O Ca O O Bi O O O O Ge Bi O O Bi Ge O O O O Bi Bi O O O O Ge Bi O O Bi Ge O O O O Bi Bi O O O O Ge Bi O O Bi Ge O O O O Bi Bi O O O O Ge Bi O O Bi Ge O O O O Bi", "substrate_atoms": 70, "positions_from_the_learned_potential_A": [[3.7, 3.87, 6.71], [3.7, 0.14, 6.71], [2.91, 6.0, 7.39], [0.54, 2.0, 7.2], [5.4, 0.1, 7.62], [5.4, 3.9, 7.62], [5.25, 6.0, 7.67], [2.72, 2.01, 7.66], [1.7, 4.42, 8.69], [1.7, 7.57, 8.69], [4.57, 3.58, 9.38], [4.57, 0.41, 9.39], [0.1, 6.0, 10.11], [2.19, 2.0, 10.15], [2.75, 0.0, 10.41], [2.75, 4.0, 10.41], [3.39, 6.0, 10.6], [5.5, 2.0, 10.8], [1.12, 4.47, 11.6], [1.12, 7.53, 11.6], [3.88, 3.55, 12.16], [3.88, 0.45, 12.16], [2.71, 6.0, 13.01], [0.6, 2.0, 13.07], [0.0, 0.0, 13.31], [0.0, 4.0, 13.31], [4.97, 6.0, 13.55], [2.86, 2.0, 13.62], [1.69, 4.45, 14.46], [1.69, 7.54, 14.46], [4.48, 3.55, 15.05], [4.48, 0.45, 15.05], [0.08, 6.0, 15.89], [2.19, 2.0, 15.96], [2.79, 0.0, 16.2], [2.79, 4.0, 16.2], [3.38, 6.0, 16.43], [5.5, 2.0, 16.5], [1.1, 4.45, 17.35], [1.1, 7.54, 17.35], [3.88, 3.55, 17.93], [3.88, 0.45, 17.93], [2.71, 6.0, 18.78], [0.6, 2.0, 18.84], [0.0, 0.0, 19.08], [0.0, 4.0, 19.08], [4.97, 6.0, 19.32], [2.86, 2.0, 19.38], [1.69, 4.45, 20.23], [1.69, 7.54, 20.23], [4.49, 3.57, 20.82], [4.43, 0.49, 20.76], [0.06, 5.96, 21.7], [2.2, 2.02, 21.72], [2.78, 8.0, 21.95], [2.79, 3.99, 21.95], [3.36, 6.01, 22.2], [5.5, 1.98, 22.26], [1.13, 4.42, 23.16], [0.99, 7.66, 22.96], [3.9, 3.61, 23.72], [3.93, 0.53, 23.62], [2.81, 5.8, 24.54], [0.54, 2.01, 24.57], [0.01, 7.95, 24.75], [0.05, 4.01, 24.92], [5.05, 5.99, 24.87], [2.79, 2.06, 24.98], [1.85, 4.14, 25.9], [1.95, 7.72, 25.48], [5.41, 6.5, 47.05], [1.41, 5.08, 46.7], [1.03, 0.07, 46.52], [4.33, 7.27, 45.44], [1.76, 2.43, 45.33], [1.9, 4.12, 45.35], [5.36, 1.3, 45.24], [3.63, 4.46, 45.0], [0.86, 4.81, 44.03], [2.52, 7.13, 43.97], [4.73, 4.66, 43.58], [4.19, 6.12, 42.84], [0.72, 0.64, 43.46], [3.55, 0.8, 43.2], [4.57, 3.35, 42.48], [2.34, 2.47, 42.3], [5.11, 0.05, 41.72], [1.77, 6.93, 41.67], [0.78, 1.7, 40.79], [3.55, 1.77, 40.65], [1.77, 4.17, 40.61], [2.07, 5.85, 40.37], [5.1, 3.27, 39.99], [3.78, 6.01, 39.83], [0.99, 6.31, 38.99], [2.32, 1.05, 38.84], [4.86, 6.47, 38.46], [4.56, 0.15, 38.22], [0.76, 2.55, 38.18], [3.57, 2.62, 38.04], [4.55, 5.39, 37.16], [2.3, 4.27, 37.06], [5.09, 1.79, 36.56], [1.77, 0.68, 36.46], [0.78, 3.45, 35.58], [3.55, 3.51, 35.45], [1.77, 5.92, 35.41], [2.07, 7.59, 35.16], [5.1, 5.02, 34.78], [3.78, 7.75, 34.63], [0.99, 0.06, 33.78], [2.32, 2.8, 33.64], [4.86, 0.22, 33.26], [4.56, 1.89, 33.02], [0.76, 4.3, 32.97], [3.57, 4.36, 32.84], [4.57, 7.14, 31.94], [2.37, 5.98, 31.77], [5.1, 3.55, 31.36], [1.84, 2.56, 31.23], [0.77, 5.17, 30.36], [3.59, 5.2, 30.17], [1.87, 7.83, 30.12], [2.05, 1.53, 29.9], [5.12, 6.66, 29.52], [3.66, 1.88, 29.12], [0.85, 2.04, 28.59], [2.31, 4.45, 28.04], [4.86, 1.95, 27.77], [4.51, 3.31, 26.75], [0.94, 6.1, 27.83], [3.64, 6.0, 27.48], [4.71, 0.56, 26.72], [2.39, 7.66, 27.51]], "relaxed_positions_A": [[3.7, 3.87, 6.71], [3.7, 0.14, 6.71], [2.91, 6.0, 7.39], [0.54, 2.0, 7.2], [5.4, 0.1, 7.62], [5.4, 3.9, 7.62], [5.25, 6.0, 7.67], [2.72, 2.01, 7.66], [1.7, 4.42, 8.69], [1.7, 7.57, 8.69], [4.57, 3.58, 9.38], [4.57, 0.41, 9.39], [0.1, 6.0, 10.11], [2.19, 2.0, 10.15], [2.75, 0.0, 10.41], [2.75, 4.0, 10.41], [3.39, 6.0, 10.6], [5.5, 2.0, 10.8], [1.12, 4.47, 11.6], [1.12, 7.53, 11.6], [3.88, 3.55, 12.16], [3.88, 0.45, 12.16], [2.71, 6.0, 13.01], [0.6, 2.0, 13.07], [0.0, 0.0, 13.31], [0.0, 4.0, 13.31], [4.97, 6.0, 13.55], [2.86, 2.0, 13.62], [1.69, 4.45, 14.46], [1.69, 7.54, 14.46], [4.48, 3.55, 15.05], [4.48, 0.45, 15.05], [0.08, 6.0, 15.89], [2.19, 2.0, 15.96], [2.79, 0.0, 16.2], [2.79, 4.0, 16.2], [3.38, 6.0, 16.43], [5.5, 2.0, 16.5], [1.1, 4.45, 17.35], [1.1, 7.54, 17.35], [3.88, 3.55, 17.93], [3.88, 0.45, 17.93], [2.71, 6.0, 18.78], [0.6, 2.0, 18.84], [0.0, 0.0, 19.08], [0.0, 4.0, 19.08], [4.97, 6.0, 19.32], [2.86, 2.0, 19.38], [1.69, 4.45, 20.23], [1.69, 7.54, 20.23], [4.49, 3.56, 20.83], [4.43, 0.49, 20.77], [0.06, 5.96, 21.69], [2.2, 2.02, 21.75], [2.78, 8.0, 21.95], [2.79, 3.99, 21.95], [3.36, 6.01, 22.2], [5.5, 1.98, 22.27], [1.14, 4.42, 23.18], [0.99, 7.64, 22.98], [3.9, 3.62, 23.72], [3.93, 0.52, 23.63], [2.8, 5.8, 24.52], [0.53, 2.01, 24.59], [0.0, 7.95, 24.76], [0.04, 4.01, 24.93], [5.03, 5.99, 24.89], [2.78, 2.06, 24.96], [1.85, 4.14, 25.91], [1.96, 7.71, 25.48], [5.41, 6.5, 47.05], [1.41, 5.08, 46.7], [1.03, 0.08, 46.51], [4.33, 7.27, 45.43], [1.76, 2.43, 45.32], [1.9, 4.13, 45.34], [5.36, 1.3, 45.23], [3.63, 4.47, 44.99], [0.87, 4.81, 44.02], [2.52, 7.13, 43.96], [4.73, 4.66, 43.57], [4.19, 6.13, 42.83], [0.72, 0.64, 43.45], [3.56, 0.8, 43.2], [4.57, 3.35, 42.47], [2.34, 2.48, 42.29], [5.11, 0.05, 41.71], [1.77, 6.93, 41.66], [0.78, 1.7, 40.78], [3.55, 1.77, 40.64], [1.77, 4.18, 40.6], [2.07, 5.85, 40.36], [5.1, 3.27, 39.98], [3.78, 6.01, 39.83], [0.99, 6.31, 38.98], [2.32, 1.05, 38.83], [4.86, 6.47, 38.45], [4.56, 0.15, 38.22], [0.76, 2.55, 38.17], [3.57, 2.62, 38.03], [4.56, 5.39, 37.15], [2.3, 4.27, 37.05], [5.09, 1.8, 36.55], [1.77, 0.68, 36.46], [0.78, 3.45, 35.58], [3.55, 3.52, 35.44], [1.77, 5.92, 35.4], [2.07, 7.59, 35.15], [5.1, 5.02, 34.77], [3.78, 7.75, 34.62], [0.99, 0.06, 33.78], [2.32, 2.8, 33.63], [4.86, 0.22, 33.25], [4.56, 1.9, 33.01], [0.76, 4.3, 32.96], [3.57, 4.37, 32.83], [4.58, 7.11, 31.95], [2.36, 5.97, 31.77], [5.09, 3.55, 31.35], [1.87, 2.57, 31.24], [0.77, 5.17, 30.35], [3.61, 5.2, 30.18], [1.9, 7.83, 30.11], [2.07, 1.54, 29.92], [5.1, 6.67, 29.51], [3.66, 1.9, 29.12], [0.84, 2.06, 28.65], [2.3, 4.47, 28.05], [4.87, 1.96, 27.79], [4.53, 3.32, 26.77], [0.92, 6.12, 27.83], [3.63, 6.04, 27.53], [4.74, 0.55, 26.76], [2.36, 7.69, 27.51]], "largest_force_eV_per_A": 0.02}, "notes_on_the_results": {"warnings": ["The comparison with measurements had no search of the whole zone, and took every spin–orbit shift from r²SCAN, so it doesn't test how the edges of Bi₂GeO₅ are found here."]}, "run_times": ["structure search with the learned potential PET-MAD and D3 (134 atoms): 634 s on 16 vCPUs (AMD EPYC).", "r²SCAN+rVV10 potentials and edges of a bulk crystal in our DFT code, 2 runs (16 to 20 atoms): 6 to 19 s each on 16 vCPUs (AMD EPYC).", "HSE06 band edges of a bulk crystal in our DFT code (20 atoms): 22 s on 60 vCPUs (AMD EPYC).", "HSE06 band edges of a bulk crystal in our DFT code (16 atoms): 34 s on 16 vCPUs (Intel Xeon).", "r²SCAN+rVV10 relaxation of a slab in our DFT code, 3 runs (64 to 134 atoms): 49 to 497 s each on 16 vCPUs (AMD EPYC, Intel Xeon).", "r²SCAN+rVV10 single point of a slab in our DFT code, 3 runs (64 to 134 atoms): 58 to 251 s each on 16 vCPUs (AMD EPYC, Intel Xeon).", "HSE06 band edges of CaZrO₃, at listed points and over the zone, in our DFT code (20 atoms): 17 s on 16 vCPUs (AMD EPYC).", "HSE06 band edges of Bi₂GeO₅, at listed points and over the zone, in our DFT code (16 atoms): 24 s on 16 vCPUs (Intel Xeon).", "HSE06 band edges of Bi₂GeO₅ over the zone, without and with spin–orbit coupling, each started from r²SCAN, in our DFT code (16 atoms): 368 s on 16 vCPUs (Intel Xeon)."]}